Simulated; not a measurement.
{"material": "C2/m Ni₃Sn₄(001) on P-4m2 CdZnTe₂(001) [zincblende (100)]", "family": "metals on semiconductors and insulators", "design": {"substrate": "CdZnTe2", "film": "Ni3Sn4", "fit": 1}, "method": "One abrupt interface between two stoichiometric slabs in vacuum, at 0 K, with the film strained to the substrate. Indices are on the axes of each space group's standard setting. Each crystal was relaxed beforehand in r²SCAN+rVV10 in VASP. The learned potential PET-MAD ranked its faces and endings, and with D3 chose the arrangement, and but for magnetic metals and some other magnets set the film's thinning and inner displacements and each slab's far face, which DFT holds as they are. r²SCAN+rVV10 in our DFT code (PAW, 480 eV, dipole correction) relaxed up to 6 Å on each side of the interface, and the same atoms of each slab alone, for up to three pairs of endings. The values are those of the pair with the highest work of separation less the cost of its two cuts, which is the potential's less what the bare slabs gain in DFT. Band edges are those of the unstrained bulk crystals in HSE06, plus any spin–orbit shift from r²SCAN in VASP, lined up by the atoms' potentials in each slab's middle, and followed to the interface along any field there.", "check_against_measurements": {"summary": "The barriers were compared with published measurements on 249 pairs, whatever face was measured and with a pair's two barriers related by its measured gap, and were 0.45 eV off for electrons and 0.53 for holes (root mean square), with the largest misses on wide gaps. Their differences between two substrates under one metal beat predicting none, though for electrons only narrowly without the gaps of over 5 eV, but those between two metals on one substrate didn't: they were 0.44 eV off against 0.38, though 70% of those measured at 0.2 eV or more had the right sign. The works were compared with those of 62 pairs, mostly from liquid drops on ceramics or glass and then raised by 28% (the median by which the solid metals' calculated surface energies exceed their liquids' measured surface tensions), and were 0.76 J/m² too high on average, most of all on nitrides, SiC and diamond, and their differences were worse than predicting none (1.04 against 0.54 J/m²). The dipole is unchecked. Where two metals' barriers were calculated to differ by 0.65 eV or more, the measured difference was typically a third of that, so a ranking of metals is the calculation's, and may not hold in real contacts. The 25 electron barriers that were calculated at 0.6 eV or less, with 1.5 eV or more for holes, were 0.5 eV too low on average. About a fifth of the library was added after this comparison: most of its magnets, ordered alloys and semimetals, every crystal of over 24 atoms, and those with Pr, Nd or a noble gas. Eleven electron barriers with those metals, seven of them Cr's, were then 0.77 eV off, or 0.43 without Cr on BN, which was 2.2 eV too low. Three more were stopped unfinished.", "properties": {"electron barrier": {"bar": "missed, with an error in a change of substrate of 0.63 eV, against a bar of 0.40 and 1.31 for predicting no change", "least_change_taken_as_resolved": "0.65 eV"}, "hole barrier": {"bar": "missed, with an error in a change of substrate of 0.80 eV, against a bar of 0.40 and 1.71 for predicting no change", "least_change_taken_as_resolved": "0.8 eV"}}, "failed": {"a barrier's change between two metals on one substrate": "an error of 0.44 eV, against a bar of 0.40 and 0.38 for predicting no change", "work of separation": "an error in a change of 1.04 J/m², against a bar of 0.45 and 0.54 for predicting no change"}}, "warnings": ["Under this face, CdZnTe₂'s ordered cell has planes with unlike shares of Cd and Zn, where a random alloy's are alike. So its bare levels and the values belong to this ordering and ending, and needn't be the alloy's.", "CdZnTe₂ is a small ordered cell, which stands for a crystal whose mixed atoms are usually disordered. Its gap and band edges may differ from a random one's by a few tenths of an eV.", "Nothing tests how far the two crystals would react in time, or whether this interface could be grown. Other faces, endings or oxygen contents can give very different values."], "caution": "Some of these results are doubtful; see the notes after them.", "substrate": {"formula": "CdZnTe2", "space_group": "P-4m2", "lattice_lengths_A": [4.431, 4.431, 6.381], "face": "(001)", "cells_in_the_ending": 2, "outer_planes_before_relaxing": "Zn, Te₂ at 1.5 Å", "on_the_relaxed_bare_face": "each element's outermost atom lies at a depth of 0.0 Å for Zn, 0.0 Å for Te and 1.8 Å for Cd", "hse06_gap_eV": 1.53, "r2scan_rvv10_gap_without_spin_orbit_coupling_eV": 1.36, "spin_orbit_coupling_included": true, "bare_ionisation_energy_eV": 5.2, "bare_electron_affinity_eV": 3.67}, "film": {"formula": "Ni3Sn4", "space_group": "C2/m", "lattice_lengths_A": [12.135, 4.041, 5.201], "face": "(001)", "cells_in_the_ending": 1, "outer_planes_before_relaxing": "NiSn, Sn at 0.7 Å, Ni at 1.7 Å, Sn at 2.6 Å", "on_the_relaxed_bare_face": "each element's outermost atom lies at a depth of 0.0 Å for Sn and 0.1 Å for Ni", "note": "The lattice lengths are the unstrained crystal's, and the bare levels the strained film's.", "bare_work_function_eV": 4.41}, "fit": "3 cells of Ni₃Sn₄(001) on 4 of CdZnTe₂(001), with [130] along [010], in 78.5 Å² and 127 atoms; the film is strained by +3.4% and +3.3% in the plane and −2.4% along its normal", "values": {"electron_barrier_eV": 0.83, "hole_barrier_eV": 0.7, "work_of_separation_J_per_m2": 0.82, "shortest_distance_across_A": 2.4, "interface_dipole_eV": -0.08}, "standard_errors": {}, "definitions": {"electron_barrier_eV": "The substrate's conduction edge less the Fermi level.", "hole_barrier_eV": "The Fermi level less the substrate's valence edge.", "work_of_separation_J_per_m2": "The energy to part the interface into two relaxed slabs, with the film still strained.", "shortest_distance_across_A": "The shortest distance between an atom of the substrate and one of the film.", "interface_dipole_eV": "How far joining raises the film's levels against the substrate's, from where a common vacuum level puts them."}, "search": ["the learned potential PET-MAD, with D3's dispersion, relaxed 32 placings, and has a work of separation of 0.91 J/m² for this one", "CdZnTe₂(001) is made neutral by a partly filled outer plane, and ends, before relaxing and in 2 cells of its face, in Zn, Te₂ at 1.5 Å", "Ni₃Sn₄ ends, before relaxing and in one cell of its face, in NiSn, Sn at 0.7 Å, Ni at 1.7 Å, Sn at 2.6 Å", "CdZnTe₂'s indices are on its ordered cell's axes, and its (001) is the (100) face of its parent zincblende"], "other_endings": [], "bonding": "shortest distance across 2.40 Å (Ni–Zn, the film's atom first); contacts within 1.17 times their covalent radii and 0.7 Å of both atoms' shortest: Ni–Zn 2.5 per nm² at 2.40–2.85 Å, Ni–Te 2.5 per nm² at 2.57–2.68 Å, Sn–Zn 3.8 per nm² at 2.66–2.75 Å, Sn–Te 2.5 per nm² at 3.03–3.20 Å", "structure": {"cell_A": [[0.0, 8.861, 0.0], [-8.861, 0.0, 0.0], [0.0, 0.0, 51.2]], "symbols": "Zn Te Te Cd Cd Te Te Zn Zn Te Te Cd Cd Te Te Zn Zn Te Te Cd Cd Te Te Zn Zn Te Te Cd Cd Te Te Zn Zn Te Te Cd Cd Te Te Zn Zn Te Te Cd Cd Te Te Zn Zn Te Te Cd Cd Te Te Zn Zn Te Te Cd Cd Te Te Zn Ni Sn Sn Ni Sn Sn Ni Ni Sn Sn Ni Sn Sn Ni Ni Sn Sn Ni Sn Sn Ni Ni Sn Sn Ni Sn Sn Ni Ni Sn Sn Ni Sn Sn Ni Ni Sn Sn Ni Sn Sn Ni Ni Sn Sn Ni Sn Sn Ni Ni Sn Sn Ni Sn Sn Ni Ni Sn Sn Ni Sn Sn Ni", "substrate_atoms": 64, "positions_from_the_learned_potential_A": [[-6.64, 2.22, 6.58], [-6.64, 4.67, 6.59], [-2.21, 4.21, 6.58], [-8.85, 8.86, 8.36], [-8.85, 4.43, 8.37], [-0.01, 6.64, 10.11], [-8.85, 2.21, 10.11], [-6.65, 2.22, 11.56], [-6.65, 6.65, 11.56], [-6.65, 4.43, 13.02], [-2.22, 4.43, 13.02], [0.0, 0.0, 14.75], [0.0, 4.43, 14.75], [0.0, 6.65, 16.48], [0.0, 2.22, 16.48], [-6.65, 2.22, 17.94], [-6.65, 6.65, 17.94], [-6.65, 4.43, 19.4], [-2.22, 4.43, 19.4], [0.0, 0.0, 21.13], [0.0, 4.43, 21.13], [0.0, 6.65, 22.86], [0.0, 2.22, 22.86], [-6.65, 2.22, 24.32], [-6.65, 6.65, 24.32], [-6.63, 4.44, 25.76], [-2.21, 4.43, 25.74], [-0.04, 0.12, 27.5], [-0.0, 4.57, 27.44], [-8.77, 6.73, 29.21], [-0.05, 2.39, 29.2], [-6.41, 7.47, 30.05], [-2.21, 6.65, 6.58], [-2.21, 0.24, 6.59], [-6.64, 8.64, 6.58], [-4.42, 4.43, 8.36], [-4.42, 8.86, 8.37], [-4.44, 2.21, 10.11], [-4.42, 6.64, 10.11], [-2.22, 6.65, 11.56], [-2.22, 2.22, 11.56], [-2.22, 0.0, 13.02], [-6.65, 0.0, 13.02], [-4.43, 4.43, 14.75], [-4.43, 0.0, 14.75], [-4.43, 2.22, 16.48], [-4.43, 6.65, 16.48], [-2.22, 6.65, 17.94], [-2.22, 2.22, 17.94], [-2.22, 0.0, 19.4], [-6.65, 0.0, 19.4], [-4.43, 4.43, 21.13], [-4.43, 0.0, 21.13], [-4.43, 2.22, 22.86], [-4.43, 6.65, 22.86], [-2.22, 6.65, 24.32], [-2.22, 2.22, 24.32], [-2.25, 0.0, 25.79], [-6.62, 8.84, 25.83], [-4.41, 4.34, 27.47], [-4.39, 8.77, 27.61], [-4.66, 2.2, 29.2], [-4.05, 6.44, 29.32], [-2.32, 1.67, 30.4], [-8.08, 4.13, 44.58], [-1.78, 4.52, 44.62], [-2.49, 0.86, 44.21], [-0.8, 2.54, 43.22], [-7.92, 4.29, 42.17], [-2.63, 3.67, 41.68], [-2.34, 1.01, 41.51], [-4.12, 2.19, 39.92], [-0.92, 5.39, 39.8], [-1.5, 1.84, 39.19], [-8.66, 3.53, 38.26], [-4.0, 2.26, 37.34], [-1.63, 4.63, 36.72], [-1.39, 1.92, 36.61], [-3.14, 3.14, 35.02], [-2.85, 0.44, 34.86], [-0.56, 2.75, 34.24], [-7.68, 4.46, 33.2], [-3.15, 3.37, 32.42], [-0.8, 5.5, 31.82], [-0.49, 2.82, 31.72], [-2.17, 7.08, 44.58], [-4.73, 7.47, 44.62], [-5.44, 3.81, 44.21], [-3.75, 5.5, 43.22], [-2.01, 7.24, 42.17], [-5.58, 6.62, 41.68], [-5.29, 3.96, 41.51], [-7.07, 5.14, 39.92], [-3.87, 8.34, 39.8], [-4.46, 4.8, 39.19], [-2.75, 6.48, 38.26], [-6.96, 5.22, 37.34], [-4.59, 7.58, 36.72], [-4.34, 4.87, 36.61], [-6.1, 6.07, 35.05], [-5.86, 3.43, 34.87], [-3.47, 5.78, 34.33], [-1.72, 7.42, 33.34], [-5.96, 6.19, 32.47], [-3.56, 8.62, 31.88], [-3.39, 5.97, 31.82], [-5.12, 1.18, 44.58], [-7.69, 1.57, 44.62], [-8.39, 6.77, 44.21], [-6.71, 8.45, 43.22], [-4.97, 1.33, 42.17], [-8.54, 0.72, 41.68], [-8.25, 6.91, 41.51], [-1.17, 8.1, 39.92], [-6.82, 2.43, 39.8], [-7.41, 7.75, 39.19], [-5.71, 0.57, 38.26], [-1.05, 8.17, 37.34], [-7.54, 1.68, 36.72], [-7.29, 7.83, 36.61], [-0.2, 0.15, 35.03], [-8.76, 6.31, 34.84], [-6.42, 8.7, 34.42], [-4.74, 1.58, 33.44], [-8.86, 0.19, 32.37], [-6.63, 2.48, 31.84], [-6.22, 8.81, 31.99]], "relaxed_positions_A": [[-6.64, 2.22, 6.58], [-6.64, 4.67, 6.59], [-2.21, 4.21, 6.58], [-8.85, 8.86, 8.36], [-8.85, 4.43, 8.37], [-0.01, 6.64, 10.11], [-8.85, 2.21, 10.11], [-6.65, 2.22, 11.56], [-6.65, 6.65, 11.56], [-6.65, 4.43, 13.02], [-2.22, 4.43, 13.02], [0.0, 0.0, 14.75], [0.0, 4.43, 14.75], [0.0, 6.65, 16.48], [0.0, 2.22, 16.48], [-6.65, 2.22, 17.94], [-6.65, 6.65, 17.94], [-6.65, 4.43, 19.4], [-2.22, 4.43, 19.4], [0.0, 0.0, 21.13], [0.0, 4.43, 21.13], [0.0, 6.65, 22.86], [0.0, 2.22, 22.86], [-6.65, 2.22, 24.32], [-6.65, 6.65, 24.32], [-6.65, 4.44, 25.76], [-2.22, 4.43, 25.75], [-0.02, 0.1, 27.5], [-0.0, 4.52, 27.45], [-8.77, 6.69, 29.2], [-0.26, 2.34, 29.2], [-6.44, 7.38, 30.11], [-2.21, 6.65, 6.58], [-2.21, 0.24, 6.59], [-6.64, 8.64, 6.58], [-4.42, 4.43, 8.36], [-4.42, 8.86, 8.37], [-4.44, 2.21, 10.11], [-4.42, 6.64, 10.11], [-2.22, 6.65, 11.56], [-2.22, 2.22, 11.56], [-2.22, 0.0, 13.02], [-6.65, 0.0, 13.02], [-4.43, 4.43, 14.75], [-4.43, 0.0, 14.75], [-4.43, 2.22, 16.48], [-4.43, 6.65, 16.48], [-2.22, 6.65, 17.94], [-2.22, 2.22, 17.94], [-2.22, 0.0, 19.4], [-6.65, 0.0, 19.4], [-4.43, 4.43, 21.13], [-4.43, 0.0, 21.13], [-4.43, 2.22, 22.86], [-4.43, 6.65, 22.86], [-2.22, 6.65, 24.32], [-2.22, 2.22, 24.32], [-2.25, 0.01, 25.81], [-6.62, 8.84, 25.82], [-4.42, 4.4, 27.46], [-4.41, 8.8, 27.64], [-4.9, 2.27, 29.17], [-4.05, 6.48, 29.32], [-2.54, 1.73, 30.32], [-8.01, 4.13, 44.62], [-1.72, 4.51, 44.65], [-2.43, 0.85, 44.24], [-0.74, 2.54, 43.25], [-7.86, 4.28, 42.2], [-2.57, 3.67, 41.71], [-2.28, 1.0, 41.55], [-4.06, 2.19, 39.95], [-0.86, 5.38, 39.84], [-1.44, 1.84, 39.23], [-8.6, 3.52, 38.3], [-3.94, 2.26, 37.37], [-1.57, 4.63, 36.76], [-1.32, 1.92, 36.65], [-3.11, 3.09, 35.05], [-2.83, 0.4, 34.88], [-0.53, 2.73, 34.25], [-7.65, 4.45, 33.26], [-3.11, 3.35, 32.45], [-0.75, 5.49, 31.84], [-0.31, 2.83, 31.72], [-2.11, 7.08, 44.62], [-4.67, 7.47, 44.65], [-5.38, 3.81, 44.24], [-3.69, 5.49, 43.25], [-1.95, 7.24, 42.2], [-5.52, 6.62, 41.71], [-5.23, 3.96, 41.55], [-7.01, 5.14, 39.95], [-3.81, 8.34, 39.84], [-4.39, 4.79, 39.23], [-2.69, 6.48, 38.3], [-6.89, 5.21, 37.37], [-4.52, 7.58, 36.76], [-4.28, 4.87, 36.65], [-6.07, 6.04, 35.08], [-5.81, 3.4, 34.92], [-3.41, 5.76, 34.36], [-1.67, 7.43, 33.36], [-5.91, 6.16, 32.51], [-3.46, 8.62, 31.86], [-3.34, 5.95, 31.85], [-5.06, 1.17, 44.62], [-7.63, 1.56, 44.65], [-8.33, 6.76, 44.24], [-6.65, 8.45, 43.25], [-4.9, 1.33, 42.2], [-8.47, 0.71, 41.71], [-8.19, 6.91, 41.55], [-1.1, 8.09, 39.95], [-6.76, 2.43, 39.84], [-7.35, 7.75, 39.23], [-5.64, 0.57, 38.3], [-0.99, 8.17, 37.37], [-7.48, 1.67, 36.76], [-7.23, 7.82, 36.65], [-0.17, 0.13, 35.05], [-8.72, 6.3, 34.87], [-6.38, 8.69, 34.45], [-4.71, 1.55, 33.46], [-8.78, 0.19, 32.4], [-6.56, 2.48, 31.9], [-6.13, 8.79, 32.02]], "largest_force_eV_per_A": 0.023}, "notes_on_the_results": {"known_limit": "Against measurements of liquid metals on crystals with a gap, this method's works of separation did worse than predicting no change. They are those of ideal, clean faces, and can be many times the measured ones, above all on diamond, SiC and nitrides. ", "warnings": ["CdZnTe₂'s bare levels, and so the dipole, are those of its partly filled plane, and may be far from a real surface's. So may the line-up, where the crystals hardly bond.", "Alone, the slab of CdZnTe₂ has rearranged, moving an atom of Zn by 1.4 Å. Its bare levels are that slab's, and the work is measured against it."]}, "run_times": ["structure search with the learned potential PET-MAD and D3 (127 atoms): 187 s on 16 vCPUs (AMD EPYC).", "r²SCAN+rVV10 potentials and edges of a bulk crystal in our DFT code (4 atoms): 5 s on 16 vCPUs (AMD EPYC).", "HSE06 band edges of a bulk crystal in our DFT code (4 atoms): 8 s on 16 vCPUs (AMD EPYC).", "r²SCAN+rVV10 relaxation of a slab in our DFT code, 3 runs (63 to 127 atoms): 65 to 732 s each on 16 vCPUs (Intel Xeon).", "r²SCAN+rVV10 single point of a slab in our DFT code (127 atoms): 495 s on 60 vCPUs (Intel Xeon).", "r²SCAN+rVV10 single point of a slab in our DFT code, 2 runs (63 to 64 atoms): 217 to 415 s each on 16 vCPUs (Intel Xeon)."]}